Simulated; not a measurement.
{"reaction": "Pt(CH3)2(CO)2 + CH3OH → Pt(CH3O)(CH3)(CO)2 + CH4", "what": "Protolysis in the gas: the CH3O of CH3OH takes the place of CH3 on Pt, and that leaves with its H.", "about": "One reaction of two uncharged molecules in the gas. The first is a precursor for atomic layer or chemical vapour deposition, a fragment of one or the product of its earlier exchanges, and the other a co-reactant, etchant, by-product or radical that it may meet. Such reactions run where doses overlap, and are only analogues of those on a surface. The reaction was listed by rule, so the same pair may react faster in another way, and its molecules may never have been made. Each is taken as a monomer, though some, such as BH3 and many of Al's, dimerise. Formulas show which atoms are joined, and no multiple bonds.", "method": {"program": "PySCF 2.15.1, in Gaussian basis sets with density fitting. Elements beyond Kr have scalar-relativistic core potentials, and lighter ones no relativity.", "search": "The learned potential OrbMol-v2 searched each molecule's shapes, conformers and spins. It sought the path from random guesses with the bonds half made, and by drawing the free molecules together, and followed each saddle down on both sides. Isomers of one complex are taken to interconvert freely.", "structures": "The lowest few forms of each molecule and the lowest path's saddles were relaxed in ωB97X-D3(BJ), in def2-TZVP with def2-SVP on C and H. So were that path's intermediates, and the reactants' complex and the deepest one where the potential binds them by over 34 kJ/mol, in one whole spin. That functional also gave the harmonic vibrations (by finite differences), the dipoles, the Mayer bond orders and the Hirshfeld charges, whose free atoms are spherical, spin-restricted Hartree–Fock ones.", "energies": "Single points on those structures in def2-TZVPD, with no counterpoise correction. ωB97M-V is the main method, and each molecule has the spin that is lowest in it. Open shells are unrestricted, and so is a singlet saddle, pair's complex or molecule with a partly filled d shell, where ωB97X-D3(BJ) finds that lower. Those states were tested for stability only in that functional, from which the others start. The d⁰ molecules of Cr, Ru and Os were tested too, unless a doubt says otherwise, but are taken as open shells only where all four functionals prefer that by 8 kJ/mol or more, since exact exchange favours it. Other singlet molecules are restricted and untested. r²SCAN has no exact exchange, and usually puts barriers too low. Spin–orbit coupling is left out, but for the levels of free O, OH and halogen atoms, which are from separate first-order PBE0 runs in our DFT code.", "CCSD(T)": "On restricted Hartree–Fock orbitals with a frozen core, in def2-TZVPP, plus MP2's change on going to def2-QZVPP. It isn't extrapolated to a complete basis. Transition metals' outer s and p shells, and the d shells of Ga to Br and In to I, are correlated in these valence bases with no counterpoise correction, which overbinds their saddles and complexes (by up to 26 kJ/mol, or 39%, in a few tests in MP2).", "thermal_terms": "Ideal gases at 1 bar, of rigid rotors with unscaled harmonic vibrations, each in one conformer. The entropy of modes under about 100 cm⁻¹ is damped by Grimme's formula. All the methods share these terms.", "rates": "Transition-state theory from the free reactants over each saddle, with Eckart's tunnelling. That is in series with their meeting, as hard spheres 5 Å across, and with the products' parting, by detailed balance with such a meeting (or for a single product, with its falling apart at kT/h). They're forward rates, in the limit of high pressure, with any complex in a steady state. An error of 10 kJ/mol changes one eightfold at 300 °C. The shared entropies' error can be tenfold too, and isn't in the spread."}, "known_errors": ["Against measurements on small molecules, ωB97M-V missed three of our five marks. Its reaction enthalpies are off by 7 kJ/mol on average (8%) in 27 cases with no transition metal, which passed, and by 20 (24%) in 14 with one, which missed. Its 16 rates of abstraction are off threefold on average, which passed. Its 12 other rates are off twentyfold, and their changes between like cases by 106%, which missed. The worst are its only two of transition metals: Ti(NMe2)4 with NH3 is ten million times too slow, for no known reason, and Fe(CO)4 with H2, which changes spin, 20,000 times too fast. Its 20 activation energies are off by 7 kJ/mol (42%), which missed. In that order CCSD(T), which lacks that Ti case, is off by 6%, 16%, elevenfold, eightfold and 21%. Four more cases have no calculated rate. Nearly all the rates are of silanes and germanes, and none is of Mo, W, Ru, Rh or Ir, nor of an exchange between centres, a silylation, an addition to an oxo or a transfer of O.", "In 47 random cases with a rate, most of them small, a separate search from other random starts gave one over ten times higher in 1 (2%), by 300,000 times, and over ten times lower in 2.", "DFT refines only the potential's lowest saddle for a stage, unless that fails. "], "molecules": {"Pt(CH3)2(CO)2": {"spin": "singlet", "reacting_bonds": ["Pt–C 2.09 Å, order 0.88"], "charges_e": ["Pt +0.27"], "dipole_D": 1.46, "symmetry_number": 2}, "CH3OH": {"spin": "singlet", "reacting_bonds": ["H–O 0.96 Å, order 0.98"], "dipole_D": 1.78, "symmetry_number": 1}, "Pt(CH3O)(CH3)(CO)2": {"spin": "singlet", "reacting_bonds": ["Pt–O 1.97 Å, order 0.71"], "charges_e": ["Pt +0.33"], "dipole_D": 1.74, "symmetry_number": 1}, "CH4": {"spin": "singlet", "reacting_bonds": ["H–C 1.10 Å, order 1.00"], "dipole_D": 0.0, "symmetry_number": 12}}, "reaction_enthalpy_at_298_K_kJ_mol": {"ωB97M-V": -12.0, "PW6B95-D3(BJ)": -19.5, "PBE0-D3(BJ)": -12.3, "r²SCAN-D4": -28.3, "CCSD(T)": -14.5, "range": "16.3 kJ/mol, 94% of their mean size", "signs": "agree"}, "of_which_zero_point_kJ_mol": -1.6, "reaction_entropy_at_298_K_J_mol_K": -38.4, "ωB97M-V_reaction_free_energy_at_1_bar_kJ_mol": {"100 °C": 2.2, "200 °C": 6.0, "300 °C": 9.7, "400 °C": 13.5}, "paths": [{"whole_spin": "singlet", "tries": 216, "path": "The lowest found. A lower one may exist.", "stages": [{"saddle_between": "the reactants' complex and the products' complex, by descents on the potential, whose saddle is like this one", "imaginary_mode_cm-1": "1433i", "enthalpy_over_the_free_reactants_at_298_K_kJ_mol": {"ωB97M-V": 164.8, "PW6B95-D3(BJ)": 163.4, "PBE0-D3(BJ)": 153.8, "r²SCAN-D4": 134.1, "CCSD(T)": 163.2, "range": "30.7 kJ/mol, 20% of their mean size", "signs": "agree"}, "of_which_zero_point_kJ_mol": -9.1, "entropy_at_298_K_J_mol_K": -171.5, "parting": ["Pt–C 2.43 Å, order 0.40", "H–O 1.27 Å, order 0.38"], "forming": ["Pt–O 2.28 Å, order 0.26", "H–C 1.36 Å, order 0.51"], "charge_on_the_first_reactants_atoms_e": 0.2, "structure_Å": "Pt 0.00 0.00 0.00; C -0.80 0.67 -1.79; H -1.89 0.72 -1.83; H -0.38 1.68 -1.91; H -0.44 0.01 -2.60; C 2.13 -0.06 -1.17; H 2.23 0.36 -2.18; H 1.79 -1.10 -1.29; H 3.12 -0.11 -0.69; C 0.87 -0.58 1.70; O 1.35 -0.93 2.66; C -1.60 -0.90 0.22; O -2.59 -1.46 0.33; C 1.73 2.42 1.19; H 2.27 3.37 1.02; H 1.03 2.57 2.03; H 2.49 1.67 1.52; O 1.07 2.01 0.03; H 1.65 1.06 -0.57"}]}], "rates": {"°C": [100, 200, 300, 400], "log10_rate_constant_cm3_per_molecule_and_s": {"ωB97M-V": [-37.7, -33.0, -29.8, -27.4], "PW6B95-D3(BJ)": [-37.5, -32.8, -29.6, -27.3], "PBE0-D3(BJ)": [-36.2, -31.7, -28.8, -26.6], "r²SCAN-D4": [-33.4, -29.6, -27.0, -25.1], "CCSD(T)": [-37.5, -32.8, -29.6, -27.3], "range": [4.3, 3.4, 2.8, 2.3]}, "ωB97M-V_log10_chance_per_collision": [-28.3, -23.6, -20.5, -18.2], "ωB97M-V_limited_at_300_°C_by": "a saddle", "ωB97M-V_tunnelling_factor_at_the_highest_saddle": [5.7, 2.6, 1.8, 1.5]}, "run_times": ["search over shapes, conformers and spins, with the learned potential OrbMol-v2, 4 runs (5 to 14 atoms): 9 to 60 s each on 4 vCPUs (AMD EPYC, Intel Xeon).", "ωB97X-D3(BJ) relaxations and vibrations, and single points in four functionals, in PySCF, 2 runs (13 to 14 atoms): 477 to 696 s each on 8 vCPUs (AMD EPYC).", "ωB97X-D3(BJ) relaxations and vibrations, and single points in four functionals, in PySCF, 2 runs (5 to 6 atoms): 15 to 31 s each on 4 vCPUs (AMD EPYC).", "search for a reaction's path, with the learned potential OrbMol-v2, 3 runs (19 atoms): 622 to 1,084 s each on 16 vCPUs (AMD EPYC).", "ωB97X-D3(BJ) saddle search and vibrations, and single points in four functionals, in PySCF (19 atoms): 1,292 s on 8 vCPUs (AMD EPYC).", "CCSD(T) in a triple-zeta basis, and MP2 in that and a quadruple-zeta one, in PySCF, 2 runs (14 to 19 atoms): 2,890 to 7,110 s each on 32 vCPUs (AMD EPYC, Intel Xeon).", "CCSD(T) in a triple-zeta basis, and MP2 in that and a quadruple-zeta one, in PySCF (13 atoms): 2,012 s on 16 vCPUs (Intel Xeon).", "CCSD(T) in a triple-zeta basis, and MP2 in that and a quadruple-zeta one, in PySCF, 2 runs (5 to 6 atoms): 7 to 21 s each on 4 vCPUs (AMD EPYC)."]}